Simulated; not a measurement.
{"what": "One Ar atom of 25 eV hits bare monoclinic HfO₂(-111), after adding 10.7 HF per nm², along the normal, as an ion from a plasma would", "aimed_at": "a point 0.1 Å from the highest Hf atom", "series": "Other records change one of the energy, the projectile, the angle, the aim and the surface.", "method": "Born–Oppenheimer dynamics on r²SCAN forces from plane-wave PAW DFT in VASP, at a cutoff of 400 eV, with the PAW files O_GW_new, Hf_sv_GW, F_GW_new, H_GW and Ar_GW, the Γ point, Gaussian smearing of 0.08 eV and no dipole correction. Our script moved the atoms by velocity Verlet, with a varying time step. The slab was relaxed in r²SCAN, to forces of 0.03 eV/Å, and starts at rest, with no thermal or zero-point motion. The Ar arrives as a neutral atom with 25 eV far from the surface, and stands for an ion that has been neutralised on its way in. The atoms at the slab's back are on weak springs, with friction and a mass of at least 16 daltons, so that they take up the shock as a deep solid would. Atoms over 4.6 Å to the side of the first contact have a weaker friction, which takes up what would have spread sideways, unless the projectile has touched them or they're off their sites. Spin-polarised states are tried as atoms come loose. They're also tried every 70 steps while a bond is broken. From 245 fs on, up to 32 more trials come every four steps while a recoil of B, C, N, O, S, Se, Mo or W that has been torn from its bonds has no moment, or has come back with a high spin (when a lower one is tried), and up to 20 of them every ten steps while a bond is broken and there's no spin. A torn recoil counts as loose. If a trial's state is lower, and the atom or group that gains the moment is loose, that gets the difference back as motion, having been pulled back by too high a state. Otherwise the difference is lost. Whatever comes clear of the slab is taken out of the cell, and its energy is corrected for the rest of its way by calculating it and the slab apart. The run ends 60 fs after the last atom had 1 eV or was on its way out, or at a limit of time or steps. It goes on for up to 510 fs after the hardest collision while a halogen, or a projectile heavier than He, is driven in and most of the energy is potential, since it may then rebound. If a bond has changed, an atom other than H is over 2 Å from its place, or the slab has gained or lost an atom, it's then relaxed with its back held, which is a sudden quench.", "surface": "The slab was cut from the bulk crystal, with 3 trilayers, of which the lowest is held. Its back is bare and relaxed. The modified layer is the lowest of 10,544 structures that a search on learned potentials tried, of which r²SCAN+rVV10 in our DFT code relaxed and ranked the best. It needn't be the form that a plasma leaves. The cell is Hf₃₆O₇₂F₁₄H₁₄, over 131 Å², and 12.6 Å thick. Here only 27 atoms count as its back, and the rest are free. Before the impact, as judged by distance, 14 of the cell's 14 F atoms are already bonded to the host, and these molecules or ions lie loose on it: 1 H₃O.", "known_errors": "This is one trajectory, and no yield or mean. The first collision changes smoothly with the aim and the energy, but what leaves and what damage stays can change wholly with a shift of a few tenths of an Å, as a real surface's vibrations would bring. The surface is undamaged, where one under a plasma is soon disordered. The electrons stay in their ground state, so an ion's neutralisation energy and any heating of the electrons are left out. Along the part of its path that lies no more than 1 Å outside the slab, Lindhard and Scharff's formula puts the projectile's loss to them at 0.6 eV (2% of its energy), which is only a rough guide for so slow an atom, and ignores the slab's gap, which should lessen it. The usual cells' sizes and frictions were tested with the learned potential NEP89 and a ZBL repulsion, on 780 impacts of Ar at 25 to 75 eV on 13 surfaces, against cells of about 800 to 1,500 atoms, which for the amorphous ones were wider but no deeper. The projectile's fate was the same in 97%, and the energy that it kept differed by a mean 0.4% of the impact's. Where either cell lost an atom off its top, both lost as many in about 70%. The counts of broken bonds differed by 28% of their mean. This sort of impact hasn't been checked against measurements.", "doubts": ["Some of these results are doubtful; see the notes after them."], "depths": "Depths count down from the host's top, which is the highest atom of its own elements in the slab at rest, outside any loose molecule, and are negative above that. Bonds are judged by distance.", "first_atoms_near_the_line_of_flight_in_r²SCAN": [{"atom": "F", "depth_Å": -1.52, "off_the_line_by_Å": 1.08, "bonded_to": "1 Hf", "its_shortest_bond_Å": 1.9, "Bader_charge_e": -0.68}, {"atom": "F", "depth_Å": -0.94, "off_the_line_by_Å": 1.79, "bonded_to": "1 Hf", "its_shortest_bond_Å": 1.64, "Bader_charge_e": -0.73}, {"atom": "Hf", "depth_Å": 0.0, "off_the_line_by_Å": 0.1, "bonded_to": "6 F", "its_shortest_bond_Å": 1.9, "Bader_charge_e": 2.78}, {"atom": "F", "depth_Å": 0.47, "off_the_line_by_Å": 1.82, "bonded_to": "1 Hf", "its_shortest_bond_Å": 1.83, "Bader_charge_e": -0.72}], "outcome_in_r²SCAN": "The Ar is reflected, and keeps 4.71 eV (18.9% of its energy). Knocked off the top: HF. Once relaxed, atoms of the slab that have moved by over 1 Å: 1 Hf, 1 O, 4 F and 5 H (the deepest began 3.9 Å beneath the host's top), of which 2 took a like atom's place (2 with no change of bonds, as when a group turns). The furthest move is 3.72 Å. Bonds between its remaining atoms that are broken: 2 Hf–F. New ones: 3 Hf–F (1.98 to 2.35 Å).", "the_trajectory_in_r²SCAN": {"fs": 501, "steps": 400, "the_projectile's_greatest_depth_Å": -1.68, "its_closest_approaches_Å": {"F": 1.72, "H": 3.16, "Hf": 1.78}, "what_came_clear": [{"what": "Ar", "through": "the top", "clear_after_fs": 87, "kinetic_energy_far_away_eV": 4.71, "degrees_from_the_normal": 32, "turned_by_degrees": 148, "cost_of_the_rest_of_its_way_when_taken_out_eV": 0.01}, {"what": "HF", "through": "the top", "clear_after_fs": 167, "from_depths_Å": [0.9, -1.5], "kinetic_energy_far_away_eV": 0.51, "degrees_from_the_normal": 43, "cost_of_the_rest_of_its_way_when_taken_out_eV": 0.07, "kinetic_energy_of_spinning_and_vibrating_then_eV": 0.06}], "greatest_kinetic_energy_of_one_of_the_slab's_atoms_eV": {"O": {"in_the_trajectory": 1.47, "from_a_head-on_collision_of_two_free_atoms": 20.42}, "Hf": {"in_the_trajectory": 4.75, "from_a_head-on_collision_of_two_free_atoms": 14.94}, "F": {"in_the_trajectory": 9.08, "from_a_head-on_collision_of_two_free_atoms": 21.84}, "H": {"in_the_trajectory": 0.55, "from_a_head-on_collision_of_two_free_atoms": 2.4}}, "where_the_energy_is_at_the_end_eV": {"the_motion_of_all_that_left": 5.28, "the_motion_of_all_that_stayed": 5.0, "potential_energy": 9.32, "taken_up_by_friction": 7.12, "lost_by_the_total's_error": -1.73}, "some_steps": {"columns": ["fs", "the projectile's depth, Å", "its kinetic energy, eV", "its nearest atom, Å", "the slab's kinetic energy, eV", "the potential energy, eV"], "rows": [[1.2, -4.59, 25.01, "F 3.25", 0.0, -0.02], [7.1, -3.94, 24.9, "F 2.65", 0.0, 0.1], [13.0, -3.29, 23.65, "F 2.10", 0.04, 1.3], [19.1, -2.68, 18.23, "F 1.74", 1.38, 5.4], [27.3, -2.03, 10.3, "F 2.00", 8.77, 5.89], [34.1, -1.71, 2.05, "Hf 1.79", 11.39, 11.59], [44.0, -1.83, 3.83, "Hf 2.13", 13.25, 7.93], [57.5, -2.37, 4.84, "F 2.90", 10.46, 9.76], [71.0, -2.92, 4.75, "F 3.55", 9.43, 10.7], [83.6, -3.43, 4.73, "F 4.10", 9.7, 10.17], [124.1, null, null, null, 6.95, 12.67], [490.3, null, null, null, 4.92, 9.53]]}}, "the_hardest_collision": {"about": "The step with the greatest force on the projectile, before anything had left. Its potential energy counts from the slab at rest and the projectile far away, and is a single point in each method on r²SCAN's structures.", "fs": 34.1, "depth_Å": -1.71, "nearest_atom": "Hf", "distance_Å": 1.79, "r²SCAN_force_eV_per_Å": 35.0, "the_projectile's_kinetic_energy_eV": 2.05, "potential_energy_eV": {"r²SCAN": 11.59, "r²SCAN+rVV10": 11.45, "PBEsol": 11.03, "RPBE": 12.15, "HSE06": 11.65}, "the_methods'_spread": "1.12 eV, which is 4% of the impact's energy"}, "afterwards": {"about": "The slab was relaxed in r²SCAN to forces of 0.06 eV/Å, which can leave a few tenths of an eV of strain. The lasting energy is that of this slab, and of each atom or group that was taken out, relaxed and at rest, over the untouched slab's and the free projectile's. The other methods' are single points on r²SCAN's structures.", "lasting_energy_eV (negative is downhill)": {"r²SCAN": 2.67, "r²SCAN+rVV10": 2.74, "PBEsol": 2.62, "RPBE": 2.5}, "methods_on_its_sign": "they agree", "starting_places_with_no_like_atom_within_1_Å": "1 Hf, 1 O, 4 F and 5 H", "the_furthest_moves_of_over_1_Å": ["F from 3.71 -2.77 -1.61 to 6.96 -4.56 -1.49", "F from -0.93 -1.90 -0.19 to -1.07 1.33 0.69", "F from -1.66 0.68 0.94 to 1.57 0.73 0.54", "H from -4.20 1.77 -0.53 to -6.71 1.39 -0.15", "H from -3.24 0.80 0.51 to -5.14 1.86 -0.59", "O from -4.18 0.97 0.23 to -5.77 1.18 0.04", "H from 0.61 -3.38 -0.31 to -0.08 -4.64 -0.23", "F from 0.99 1.53 -0.47 to 1.27 2.66 -1.16", "Hf from -0.09 -0.03 0.00 to 0.16 1.04 -0.72", "H from 2.48 3.45 -3.89 to 2.43 3.65 -2.68"]}, "starting_structure": {"about": "36 atoms at and beneath the first contact, relaxed in r²SCAN. All places are in Cartesian Å, with x and y from the aim, and z from the host's top. The line of flight crosses x = y = 0 at z = 0.00.", "cell": [[11.87, 0.0, 0.0], [-4.945, 11.033, 0.0], [0.0, 0.0, 26.6]], "r²SCAN_gap_on_these_k-points_eV": 4.48, "atoms": ["F 0.92 -0.57 1.52", "F -1.66 0.68 0.94", "H -3.24 0.80 0.51", "O -4.18 0.97 0.23", "Hf -0.09 -0.03 0.00", "F -0.93 -1.90 -0.19", "H -4.59 0.16 -0.19", "H 0.61 -3.38 -0.31", "F 0.99 1.53 -0.47", "H -4.20 1.77 -0.53", "O 1.21 -3.95 -0.83", "H 2.08 -3.48 -0.91", "F 1.16 -0.98 -1.39", "H -2.76 -1.73 -1.39", "F -4.23 2.65 -1.43", "H 2.46 1.53 -1.56", "F 3.71 -2.77 -1.61", "H -0.69 -2.45 -1.66", "F -1.32 0.30 -1.71", "H 3.74 2.53 -1.71", "F -1.17 -4.91 -1.86", "H 0.56 4.10 -2.00", "O 3.33 1.66 -2.01", "F -1.20 2.85 -2.18", "O -3.11 -1.88 -2.28", "O -0.46 -2.67 -2.61", "F 0.57 0.79 -3.26", "O -3.49 0.66 -3.34", "O 1.89 -3.10 -3.50", "Hf 0.91 -1.26 -3.51", "O 2.88 -0.69 -3.54", "Hf -1.57 1.32 -3.59", "Hf -2.19 -2.74 -3.92", "O -1.13 -0.78 -4.24", "H 1.55 1.83 -4.33", "O -0.33 2.82 -4.54"]}, "notes_on_the_results": {"doubts": ["The total energy rose by up to 1.73 eV (7% of the impact's energy).", "The run reached its limit of steps at 501 fs, so more might yet have happened."]}, "run_times": ["r²SCAN relaxation in VASP (136 atoms): 2,726 s on 32 vCPUs (AMD EPYC).", "single points of a free atom or molecule in VASP, in several spin states (r²SCAN), 2 runs (1 to 2 atoms): 32 to 63 s each on 16 vCPUs (AMD EPYC).", "a leg of a r²SCAN trajectory in VASP, 7 runs (137 atoms): 6,715 to 7,712 s each on 32 vCPUs (AMD EPYC, Intel Xeon).", "single points in VASP (r²SCAN, r²SCAN+rVV10, PBEsol, RPBE), 3 runs (134 to 137 atoms): 463 to 607 s each on 32 vCPUs (AMD EPYC, Intel Xeon).", "single points of a free atom or molecule in VASP, in several spin states (r²SCAN, r²SCAN+rVV10, PBEsol, RPBE), 2 runs (1 to 2 atoms): 54 to 80 s each on 16 vCPUs (AMD EPYC).", "r²SCAN relaxation in VASP, after an impact (134 atoms): 7,297 s on 32 vCPUs (AMD EPYC).", "r²SCAN relaxation in VASP, after an impact (2 atoms): 151 s on 4 vCPUs (Intel Xeon).", "r²SCAN single point in VASP, with Bader's charges by critic2 (136 atoms): 254 s on 32 vCPUs (AMD EPYC).", "single points in VASP (r²SCAN, HSE06), 2 runs (136 to 137 atoms): 2,062 to 2,227 s each on 32 vCPUs (AMD EPYC, Intel Xeon).", "single points of a free atom or molecule in VASP, in several spin states (r²SCAN, HSE06) (1 atoms): 52 s on 16 vCPUs (AMD EPYC)."]}